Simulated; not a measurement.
{"formula": "Ba3Y4Te8", "space_group": "C2/m", "property": "orbital make-up of the electronic states", "method": {"name": "r²SCAN+rVV10, with Löwdin's projections of the states", "program": "our DFT code", "known_error": "In our tests on 61 crystals, our DFT code and VASP agreed within 0.05 eV on a centre and 1 point on a share nine times in ten, but another choice of orbitals often changes a share by 10 to 60% of itself, and typically moves a centre by 0.1 eV, or by 0.3 for an early metal's d and 0.7 for a metal's p."}, "notes": ["Our DFT code projects the states on free atoms' orbitals, made orthogonal by Löwdin's method, and our own script averages over energy, so counts and shares are approximate.", "A shell's centre is the mean energy of the middle 80% of its filled states, over all its element's atoms, and its marks are the means around their 10% and 90% points. Its count includes its share of the bonds, so a formally empty shell has one too.", "Energies are from the Fermi level, and states are counted down to −17 eV. A shell may have gaps between its marks, so its centre is a mean and needn't be a level. Weight in a distant band can pull a mark far out, and the centre too.", "Densities of states are of both spins, and are converged to about 5%, except beside narrow peaks and in dips. Those at the Fermi level are averaged over about 0.1 eV, so beside a steep edge they take in its tail.", "The rest of the states lies in shells that aren't named, such as most elements' outer s, or in no orbital, as between the atoms. Most metals' empty p shells aren't projected on, so their neighbours' counts and shares take in part of that weight.", "The empty d shell of Ba is projected on for the shares, and not for the counts.", "The d shells of Ba and Y are wide enough to take in part of the neighbours' states, so their weight in the filled states and at the Fermi level can be too high.", "These states are calculated without spin–orbit coupling, which would split Ba 5p and Te 5p."], "values": {"filled_shells": {"Ba 5p": {"electrons_per_atom": 6.0, "centre_eV": -14.23, "lower_mark_eV": -14.7, "upper_mark_eV": -12.5}, "Y 4d": {"electrons_per_atom": 1.9, "centre_eV": null, "lower_mark_eV": null, "upper_mark_eV": -0.3}, "Te 5s": {"electrons_per_atom": 1.8, "centre_eV": -11.79, "lower_mark_eV": -13.0, "upper_mark_eV": -11.3}, "Te 5p": {"electrons_per_atom": 4.9, "centre_eV": -3.48, "lower_mark_eV": -4.6, "upper_mark_eV": -2.5}}, "states_at_the_fermi_level_per_eV_per_atom": 0.32, "mean_states_per_eV_per_atom_in_ranges_from_the_fermi_level": {"−1.5 to 0 eV": 0.089, "−0.3 to 0 eV": 0.27, "0 to 0.3 eV": 0.37, "0 to 1.5 eV": 0.82}, "shares_at_the_fermi_level_percent": {"Y 4d": 67, "Ba 5d": 19, "Te 5p": 8, "the rest": 6}, "states_at_the_fermi_level_per_eV_per_atom_of_its_element": {"Ba 5d": 0.3, "Y 4d": 0.8, "Te 5s": 0.003, "Te 5p": 0.046}}, "structure": {"cell": {"a": 12.983, "b": 13.027, "c": 9.028, "beta": 133.7}, "sites": [["Ba", "2a", 0, 0, 0], ["Ba", "4e", 0.25, 0.25, 0], ["Y", "2b", 0, 0.5, 0], ["Y", "2d", 0, 0.5, 0.5], ["Y", "4f", 0.25, 0.25, 0.5], ["Te", "4g", 0, 0.2618, 0], ["Te", "4h", 0, 0.2589, 0.5], ["Te", "4i", 0.2662, 0, 0.5222], ["Te", "4i", 0.2771, 0, 0.0265]], "relaxed_in": "r²SCAN+rVV10", "starting_structure": "a guess, made by putting other elements into a known structure and scaling its cell"}, "ground_state": {"method": "r²SCAN+rVV10", "program": "our DFT code", "energy_above_hull_meV_per_atom": 133, "magnetic_order": "none"}, "notes_on_the_results": {"notes": ["Part of Y 4d lies far down, among the s bands, which pull its lower mark down to −9.0 eV, and can pull its centre too, which comes out at −3.35 eV, so neither is given as a value.", "Within 1.5 eV of the Fermi level the density of states, per eV and atom and averaged over about 0.1 eV, is highest (1.47) at +1.20 eV. Unaveraged, it is under 0.002, as in a gap or a very light band, from about −1.78 to −0.78 eV."]}, "run_times": {"this_property": ["Our DFT code, r²SCAN+rVV10 single point with density of states, 2 runs (15 atoms, 150 k-points, 810-point k-mesh for the density of states): 1.9 to 3.6 min each on 16 vCPUs.", "Of these, the runs added for the analysis of the shells (methods run: r²SCAN+rVV10) used 30 vCPU-minutes.", "Of these, the runs added for the analysis of the Fermi level (methods run: r²SCAN+rVV10) used 58 vCPU-minutes.", "A calculation may also rest on runs that weren't added for it."]}}